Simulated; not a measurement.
{"material": "Fm-3m BaF₂(111) on R-3m GeSb₂Te₄(0001)", "family": "junctions of semiconductors and insulators", "design": {"substrate": "GeSb2Te4", "film": "BaF2", "fit": 1}, "method": "One abrupt interface between two stoichiometric slabs in vacuum, at 0 K, with the film strained to the substrate. Indices are on the axes of each space group's standard setting. Each crystal was relaxed beforehand in r²SCAN+rVV10 in VASP. The learned potential PET-MAD ranked its faces and endings, and with D3 chose the arrangement, and but for magnetic metals and some other magnets set the film's thinning and inner displacements and each slab's far face, which DFT holds as they are. r²SCAN+rVV10 in our DFT code (PAW, 480 eV, dipole correction) relaxed up to 6 Å on each side of the interface, and the same atoms of each slab alone, for up to three pairs of endings. The values are those of the pair with the highest work of separation less the cost of its two cuts, which is the potential's less what the bare slabs gain in DFT. Band edges are those of the unstrained bulk crystals in HSE06, plus any spin–orbit shift, lined up by the atoms' potentials in each slab's middle, and followed to the interface along any field there. The spin–orbit shifts of GeSb₂Te₄ are HSE06's own, on that build. They're how far the whole zone's edges move, against the mean potential, when the coupling is turned on. The spin–orbit shifts of BaF₂ are from r²SCAN in VASP.", "check_against_measurements": {"summary": "The valence offsets were compared with published measurements on 103 pairs, whatever face was measured, and the conduction offsets on 40, many of them derived from measured gaps. They were 0.91 and 0.93 eV off (root mean square). Half of the valence offsets were within 0.38 eV, but 19 missed by over 1 eV, and the worst by 3.9 eV. Sorted afterwards, those with a face that is said to be made neutral by a partly filled plane, or with a warning of a field, did no better than predicting no change, and those with a gap of over 6 eV were about 1.2 eV off. The work and the dipole are unchecked. About a fifth of the library was added after this comparison: most of its magnets, ordered alloys and semimetals, every crystal of over 24 atoms, and those with Pr, Nd or a noble gas.", "properties": {"valence offset": {"bar": "missed, with a mean error in a change of 0.92 eV, against a bar of 0.35 and 1.76 for predicting no change", "least_change_taken_as_resolved": "0.95 eV"}, "conduction offset": {"bar": "missed, with a mean error in a change of 0.70 eV, against a bar of 0.35 and 1.42 for predicting no change", "least_change_taken_as_resolved": "0.95 eV"}}}, "known_limit": "Our DFT code often warns that a k-mesh, which is shifted off Γ, lacks the crystal's symmetry. For 107 bulk crystals with that warning, the HSE06 gaps were within 0.1 eV of VASP's. Its effect on the slabs is untested.", "warnings": ["GeSb₂Te₄ is a small ordered cell, which stands for a crystal whose mixed atoms are usually disordered. Its gap and band edges may differ from a random one's by a few tenths of an eV.", "Nothing tests how far the two crystals would react in time, or whether this interface could be grown. Other faces, endings or oxygen contents can give very different values."], "caution": "Some of these results are doubtful; see the notes after them.", "substrate": {"formula": "GeSb2Te4", "space_group": "R-3m", "lattice_lengths_A": [4.26, 4.26, 41.25], "face": "(0001)", "cells_in_the_ending": 1, "outer_planes_before_relaxing": "Te, Sb at 1.7 Å", "on_the_relaxed_bare_face": "each element's outermost atom lies at a depth of 0.0 Å for Te, 1.7 Å for Sb and 5.4 Å for Ge", "hse06_gap_eV": 0.12, "r2scan_rvv10_gap_without_spin_orbit_coupling_eV": 0.31, "spin_orbit_coupling_included": true, "bare_ionisation_energy_eV": 4.6, "bare_electron_affinity_eV": 4.48}, "film": {"formula": "BaF2", "space_group": "Fm-3m", "lattice_lengths_A": [6.155, 6.155, 6.155], "face": "(111)", "cells_in_the_ending": 1, "outer_planes_before_relaxing": "F, Ba at 0.9 Å, F at 1.8 Å", "on_the_relaxed_bare_face": "each element's outermost atom lies at a depth of 0.0 Å for F and 0.9 Å for Ba", "note": "The lattice lengths are the unstrained crystal's, and the bare levels the strained film's.", "hse06_gap_eV": 8.83, "r2scan_rvv10_gap_without_spin_orbit_coupling_eV": 7.31, "spin_orbit_coupling_included": true, "bare_ionisation_energy_eV": 9.13, "bare_electron_affinity_eV": 0.3}, "fit": "1 cell of BaF₂(111) on 1 of GeSb₂Te₄(0001), with [1-10] along [1-210], in 15.7 Å² and 32 atoms; the film is strained by −2.1% and −2.1% in the plane and +1.9% along its normal", "values": {"valence_offset_eV": -4.45, "conduction_offset_eV": 4.25, "work_of_separation_J_per_m2": 0.3, "shortest_distance_across_A": 3.49, "interface_dipole_eV": 0.08, "alignment": "straddling (type I), with the lower conduction edge in GeSb₂Te₄ and the higher valence edge in GeSb₂Te₄"}, "standard_errors": {}, "definitions": {"valence_offset_eV": "The film's valence edge less the substrate's.", "conduction_offset_eV": "The film's conduction edge less the substrate's.", "work_of_separation_J_per_m2": "The energy to part the interface into two relaxed slabs, with the film still strained.", "shortest_distance_across_A": "The shortest distance between an atom of the substrate and one of the film.", "interface_dipole_eV": "How far joining raises the film's levels against the substrate's, from where a common vacuum level puts them."}, "search": ["the learned potential PET-MAD, with D3's dispersion, relaxed 32 placings, and has a work of separation of 0.27 J/m² for this one", "GeSb₂Te₄ ends, before relaxing and in one cell of its face, in Te, Sb at 1.7 Å", "BaF₂ ends, before relaxing and in one cell of its face, in F, Ba at 0.9 Å, F at 1.8 Å"], "other_endings": [], "bonding": "shortest distance across 3.49 Å (F–Te, the film's atom first); contacts within 1.17 times their covalent radii and 0.7 Å of both atoms' shortest: none", "structure": {"cell_A": [[4.26, 0.0, 0.0], [-2.13, 3.689, 0.0], [0.0, 0.0, 60.48]], "symbols": "Te Sb Te Ge Te Sb Te Te Sb Te Ge Te Sb Te F Ba F F Ba F F Ba F F Ba F F Ba F F Ba F", "substrate_atoms": 14, "positions_from_the_learned_potential_A": [[0.0, 2.46, 6.75], [2.14, 1.23, 8.45], [0.0, 0.0, 10.46], [-0.0, 2.46, 12.12], [2.13, 1.23, 13.8], [2.13, 3.69, 15.81], [-0.0, 2.46, 17.51], [2.13, 1.23, 20.47], [0.0, 0.0, 22.17], [0.0, 2.46, 24.18], [2.13, 1.23, 25.87], [0.0, 0.01, 27.52], [-0.0, 2.45, 29.53], [2.14, 1.24, 31.23], [0.06, 2.63, 53.73], [0.06, 0.17, 52.85], [2.19, 1.4, 51.89], [0.06, 0.17, 50.18], [2.19, 1.4, 49.23], [0.06, 2.63, 48.28], [2.19, 1.4, 46.53], [0.06, 2.63, 45.59], [0.06, 0.17, 44.66], [0.06, 2.63, 42.91], [0.06, 0.17, 41.97], [2.19, 1.4, 41.03], [0.06, 0.17, 39.28], [2.19, 1.4, 38.34], [0.06, 2.63, 37.39], [2.2, 1.4, 35.67], [0.07, 2.63, 34.73], [0.06, 0.17, 33.84]], "relaxed_positions_A": [[0.0, 2.46, 6.75], [2.14, 1.23, 8.45], [0.0, 0.0, 10.46], [0.0, 2.46, 12.12], [2.13, 1.23, 13.8], [2.13, 3.69, 15.81], [0.0, 2.46, 17.51], [2.13, 1.23, 20.47], [0.0, 0.0, 22.17], [0.0, 2.46, 24.18], [2.13, 1.23, 25.87], [0.02, 0.0, 27.55], [-0.02, 2.47, 29.56], [2.15, 1.24, 31.26], [0.06, 2.62, 53.72], [0.06, 0.16, 52.83], [2.19, 1.39, 51.88], [0.06, 0.16, 50.17], [2.19, 1.39, 49.21], [0.06, 2.62, 48.27], [2.19, 1.39, 46.52], [0.06, 2.62, 45.58], [0.06, 0.16, 44.64], [0.06, 2.62, 42.89], [0.06, 0.16, 41.96], [2.19, 1.39, 41.02], [0.06, 0.16, 39.27], [2.19, 1.39, 38.32], [0.06, 2.62, 37.37], [2.19, 1.38, 35.66], [0.06, 2.61, 34.7], [0.06, 0.15, 33.84]], "largest_force_eV_per_A": 0.07}, "notes_on_the_results": {"warnings": ["Spin–orbit coupling may close or invert GeSb₂Te₄'s gap, so its edges may be out by a few tenths of an eV.", "The comparison with measurements had no search of the whole zone, and took every spin–orbit shift from r²SCAN, so it doesn't test how the edges of GeSb₂Te₄ are found here."]}, "run_times": ["structure search with the learned potential PET-MAD and D3 (32 atoms): 70 s on 16 vCPUs (AMD EPYC).", "r²SCAN+rVV10 potentials and edges of a bulk crystal in our DFT code, 2 runs (3 to 7 atoms): 10 to 18 s each on 16 vCPUs (AMD EPYC, Intel Xeon).", "HSE06 band edges of a bulk crystal in our DFT code, 2 runs (3 to 7 atoms): 6 to 31 s each on 16 vCPUs (AMD EPYC).", "r²SCAN+rVV10 relaxation of a slab in our DFT code, 3 runs (14 to 32 atoms): 14 to 55 s each on 16 vCPUs (AMD EPYC).", "r²SCAN+rVV10 single point of a slab in our DFT code, 3 runs (14 to 32 atoms): 8 to 43 s each on 16 vCPUs (AMD EPYC).", "HSE06 band edges of GeSb₂Te₄, at listed points and over the zone, in our DFT code (7 atoms): 35 s on 16 vCPUs (Intel Xeon).", "HSE06 band edges of GeSb₂Te₄ over the zone, without and with spin–orbit coupling, each started from r²SCAN, in our DFT code (7 atoms): 131 s on 16 vCPUs (Intel Xeon).", "HSE06 band edges of BaF₂, at listed points and over the zone, in our DFT code (3 atoms): 8 s on 16 vCPUs (Intel Xeon)."]}